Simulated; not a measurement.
{"formula": "Fr2Cu3SnF12", "space_group": "R-3m", "property": "effective masses", "method": {"name": "r²SCAN without spin–orbit coupling or phonons, as the bare bands' conductivity masses, averaged over each edge's carriers at 300 K", "program": "The DFT code and BoltzTraP2 26.3.1"}, "notes": ["A carrier's mass is the harmonic mean over directions.", "The distance to the next band is the least at one k-point, among the states within 0.1 eV of the edge.", "The masses are averaged over magnetic domains.", "A density-of-states mass is that of one band with both spins which would hold as many carriers.", "The moments are held in their order, which a real crystal may have lost at 300 K. Another order, even of nearly the same energy, can halve or double a heavy mass.", "Values are capped at 50 mₑ. A heavier mass is only rough, and the interpolation's noise can make it far too light.", "Coordinates of k are in the reciprocal axes of the conventional cell.", "The remaining notes are on the crystal's structure and ground state.", "Nearly all the compounds of Fr from which the hull is built are copies of like elements' compounds, so a missing competing phase is likelier than usual.", "r²SCAN can choose the wrong magnetic order, or give one to a crystal that really has none."], "caution": "Some of these results are doubtful; see the notes after them.", "structure": {"cell": {"a": 7.137, "c": 20.517}, "sites": [["Fr", "6c", 0, 0, 0.3919], ["Cu", "9d", 0.5, 0, 0.5], ["Sn", "3a", 0, 0, 0], ["F", "18h", 0.129, 0.871, 0.1814], ["F", "18h", 0.1327, 0.8673, 0.9462]], "relaxed_in": "r²SCAN", "starting_structure": "a guess, made by putting other elements into another crystal's structure, with its cell estimated from like compounds, by learned potentials and a fit to DFT's volumes"}, "values": {"electron_mass_mₑ": 3.7, "electron_masses_by_direction_mₑ": {"in the ab plane": 2.5, "along c": "over 50"}, "electron_density_of_states_mass_mₑ": 3.5, "effective_density_of_conduction_states_at_300_K_per_cm3": 1.6e+20, "conduction_bottom_at": "zone-boundary point k = (0, 0, 1.5)", "distance_to_the_next_conduction_band_of_its_spin_eV": 0.73, "distance_to_the_conduction_bottom_of_the_other_spin_eV": 0.49, "hole_mass_mₑ": 6.3, "hole_masses_by_direction_mₑ": {"in the ab plane": 9.4, "along c": 3.8}, "hole_density_of_states_mass_mₑ": 4.0, "effective_density_of_valence_states_at_300_K_per_cm3": 2e+20, "valence_top_at": "Γ", "distance_to_the_next_valence_band_of_its_spin_eV": 0.13, "distance_to_the_valence_top_of_the_other_spin_eV": 0.08}, "ground_state": {"method": "r²SCAN", "program": "dft", "energy_above_hull_meV_per_atom": 0, "magnetic_order": "ferrimagnetic", "kind_of_order_is_decided_in_this_method": false}, "notes_on_the_results": {"notes": ["Electrons, whose edge lies at the zone-boundary point k = (0, 0, 1.5): 2.47 mₑ in the ab plane and 160 along c, with a harmonic mean of 3.68. Their density-of-states mass, that of one band with both spins which would hold as many carriers as all their valleys do, is 3.45 mₑ. At the edge's own wavevector, the next band of its spin lies 1.12 eV higher. Among the states within 0.1 eV of the edge, that vertical distance falls to about 0.73 eV. The other spin's edge lies about 0.49 eV higher.", "The gap of these bands, 1.25 eV, is well under HSE06's, 4.66, but HSE06 can overstate the gaps of such compounds, so either may be the nearer.", "The remaining notes are on the crystal's structure and ground state.", "The magnetic order is undecided, since the lowest states are too close to rank with confidence.", "The gap depends on the order: in r²SCAN and on the same k-points, another state, with opposed spins and no net moment, has a gap that is 0.19 eV wider.", "A non-collinear magnetic order, of which none was calculated, is likely to be lower.", "In its magnetic order, a distortion shifts atoms by up to 0.02 Å, which is averaged out in the structure that is given.", "Without a U, the gap in r²SCAN of a compound with moments on an open d shell can be several times too narrow."], "on_the_method": {"known_error": "We have no test on magnets or on bands as narrow as its electrons' and holes', whose masses depend strongly on the functional, and whose real carriers often hop as small polarons."}}, "run_times": {"this_property": ["r²SCAN single point with band energies, 4 runs (18 atoms, 200 k-points, spin-polarised): from 62 s (bands at 55 k-points) to 4.5 min (bands at 320 k-points) on 16 vCPUs, summing to 11 min.", "BoltzTraP2, band interpolation and Boltzmann transport (18 atoms, 6 bands, 315 irreducible k-points): 4 s on 4 vCPUs (AMD EPYC).", "Together these used 2.9 vCPU-hours."]}}